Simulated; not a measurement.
{"formula": "ZrCo6Si4", "space_group": "P-6m2", "property": "magnetocrystalline anisotropy and orbital moments", "method": {"name": "r²SCAN with spin–orbit coupling, in the projected form, by second variation, summed by tetrahedra, without the spins' canting", "program": "dft", "known_error": "On 20 ferromagnetic metals in our tests, given their measured structures and orders, it had the measured easy direction for 16 and the anisotropy constant within a factor of two for 10, but another order can reverse its sign. r²SCAN has no unique form for spins that can tilt. On 60 random magnets with small cells, in the DFT code but with smearing, older PAW data and coarser k-meshes, the spin–orbit part in its multicollinear form, which we trust less, differed from the projected form's by a median of 21%, and had the other sign for 6."}, "notes": ["The anisotropy is for 0 K, and includes the dipolar energy. We haven't tested the orbital moments against measurements.", "The remaining notes are on the crystal's structure and ground state.", "r²SCAN can give a metal moments that are too large, or that the real one lacks, and can choose the wrong order."], "values": {"anisotropy_constant_MJ_per_m3": 0.11, "anisotropy_energy_meV_per_magnetic_atom": 0.03, "easy_axis": "c", "direction_is_clear_of_the_k_point_error": true, "orbital_moments_μB": {"spins along c": {"Co2": 0.025}, "spins along a": {"Co2": 0.031}}}, "structure": {"cell": {"a": 6.477, "c": 3.554}, "sites": [["Zr", "1a", 0, 0, 0], ["Co", "3j", 0.534, 0.466, 0], ["Co", "3k", 0.2034, 0.7966, 0.5], ["Si", "1c", "1/3", "2/3", 0], ["Si", "3k", 0.8022, 0.1978, 0.5]], "relaxed_in": "r²SCAN", "starting_structure": "a guess, made by putting other elements into another crystal's structure, and relaxing or resizing it with learned potentials"}, "ground_state": {"method": "r²SCAN", "program": "dft", "energy_above_hull_meV_per_atom": 0, "magnetic_order": "antiferromagnetic"}, "notes_on_the_results": {"notes": ["In the calculated order, spins are parallel out to 2.53 Å, and opposed in all of the Co2–Co2 pairs at 3.55 Å and in none at 3.95 Å. An element's sites are numbered as they come in the structure. The real crystal's pattern can be another.", "Spin–orbit coupling is added to the collinear state by second variation. In r²SCAN the spin moments within atomic spheres are Co2 ±0.83 μB.", "The easy axis is c. Spins at right angles to it, along a, cost 0.0301 meV per magnetic atom more, so K = 0.112 MJ/m³, to within about 0.003 from the k-points and how they are summed.", "In meV per magnetic atom, the energy along a less that along c is made of +0.0341 from spin–orbit coupling in second variation with smearing, +0.0018 from removing the smearing and −0.0058 from the dipolar fields between the atoms (without a sample's shape). Half the change in each element's spin–orbit energy is Zr −0.0090, Co +0.0414, Si −0.0001. That splits what two elements cause together equally between them, and would add up to the first part if second order were exact.", "Orbital moments are means over a site's atoms, projected on orthogonalised (Löwdin) atomic orbitals, in second variation, and positive where parallel to the atom's spin.", "The dipolar part is summed over the spin density of the run without spin–orbit coupling. It leaves out each atom's field on itself, taking an atom to be all the points that lie nearest to it. With touching spheres as the atoms, it would be −0.0057 meV per magnetic atom, in place of −0.0058.", "In its projected form, r²SCAN sees the spin density only along the direction that is being tested, so a tilt of the spins away from that direction has no exchange field. Symmetry lets the spins cant when they lie along some of these directions. The projected form leaves out the energy of that canting, which can exceed the whole anisotropy, and reverse its sign.", "The finest k-mesh has 1,728 points. The directions' energies are summed on it by tetrahedra, which have no smearing but converge more slowly with the k-mesh. The density, the spin and orbital moments and the elements' shares have a Gaussian smearing of 0.1 eV. The PAW data and the cutoff, of 561 eV, are the defaults of the DFT code."]}, "run_times": {"this_property": ["r²SCAN single point (22 atoms, 6×6×6 k-mesh, spin-polarised): 37 s on 8 vCPUs (Intel Xeon).", "NumPy and SciPy, dipolar sum over the spin density: 10 s on 8 vCPUs (Intel Xeon).", "r²SCAN single point with force-theorem magnetic anisotropy, continued from the converged state (22 atoms, 6×6×6 k-mesh, 12×12×12 k-mesh for the non-self-consistent bands, spin-polarised): 5.8 min on 8 vCPUs (Intel Xeon).", "Together these used 52 vCPU-minutes."]}}